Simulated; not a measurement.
{"formula": "HfPd5Cu2", "space_group": "I4/mmm", "property": "orbital make-up of the electronic states", "method": {"name": "r²SCAN, with Löwdin's projections of the states", "program": "our DFT code", "known_error": "In our tests on 61 crystals, our DFT code and VASP agreed within 0.05 eV on a centre and 1 point on a share nine times in ten, but another choice of orbitals often changes a share by 10 to 60% of itself, and typically moves a centre by 0.1 eV, or by 0.3 for an early metal's d and 0.7 for a metal's p."}, "notes": ["Our DFT code projects the states on free atoms' orbitals, made orthogonal by Löwdin's method, and our own script averages over energy, so counts and shares are approximate.", "A shell's centre is the mean energy of the middle 80% of its filled states, over all its element's atoms, and its marks are the means around their 10% and 90% points. Its count includes its share of the bonds, so a formally empty shell has one too.", "Energies are from the Fermi level, and states are counted down to −12 eV, or −17 for Hf 5d. A shell may have gaps between its marks, so its centre is a mean and needn't be a level. Weight in a distant band can pull a mark far out, and the centre too.", "Densities of states are of both spins, and are converged to about 5%, except beside narrow peaks and in dips. Those at the Fermi level are averaged over about 0.1 eV, so beside a steep edge they take in its tail.", "These states are calculated without spin–orbit coupling, which would split Hf 5d."], "caution": "Some of these results are doubtful; see the notes after them.", "structure": {"cell": {"a": 4.041, "c": 14.232}, "sites": [["Hf", "2a", 0, 0, 0], ["Pd", "2b", 0, 0, 0.5], ["Pd", "8g", 0, 0.5, 0.1345], ["Cu", "4e", 0, 0, 0.2508]], "relaxed_in": "r²SCAN", "starting_structure": "a guess, made by putting other elements into another crystal's structure, and relaxing or resizing it with learned potentials"}, "values": {"filled_shells": {"Hf 5d": {"electrons_per_atom": 2.7, "centre_eV": -3.54, "lower_mark_eV": -5.4, "upper_mark_eV": -1.2}, "Pd 4d": {"electrons_per_atom": 9.3, "centre_eV": -3.3, "lower_mark_eV": -5.2, "upper_mark_eV": -1.3}, "Cu 3d": {"electrons_per_atom": 9.8, "centre_eV": -2.42, "lower_mark_eV": -4.2, "upper_mark_eV": -1.3}}, "states_at_the_fermi_level_per_eV_per_atom": 0.17, "mean_states_per_eV_per_atom_in_ranges_from_the_fermi_level": {"−1.5 to 0 eV": 0.84, "−0.3 to 0 eV": 0.086, "0 to 0.3 eV": 0.38, "0 to 1.5 eV": 0.38}, "shares_at_the_fermi_level_percent": {"Pd 4d": 25, "Hf 5d": 17, "Cu 3d": 10, "the rest": 48}, "states_at_the_fermi_level_per_eV_per_atom_of_its_element": {"Hf 5d": 0.24, "Pd 4d": 0.067, "Cu 3d": 0.07}}, "ground_state": {"method": "r²SCAN", "program": "our DFT code", "energy_above_hull_meV_per_atom": 0, "magnetic_order": "none"}, "notes_on_the_results": {"notes": ["Within 1.5 eV of the Fermi level the density of states, per eV and atom and averaged over about 0.1 eV, is highest (1.94) at the lower end of that range. Within 1.5 eV of the Fermi level it is lowest (0.068) at −0.25 eV.", "The rest of the states lies in shells that aren't named, such as most elements' outer s, or in no orbital, as between the atoms. At the Fermi level it is so large that the named shells are a poor description. Most metals' empty p shells aren't projected on, so their neighbours' counts and shares take in part of that weight."]}, "run_times": {"this_property": ["Our DFT code, r²SCAN single point with density of states (8 atoms, 9×9×9 k-mesh, 17×17×17 k-mesh for the density of states): 26 s on 16 vCPUs (AMD EPYC)."]}}